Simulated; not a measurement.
{"film": "amorphous In–Si–Zn oxide (In:Si:Zn = 3:1:2)", "defect": "an oxygen vacancy", "series": "Oxygen vacancies in amorphous In–Si–Zn oxide (In:Si:Zn = 3:1:2), from site to site", "method": "Plane-wave PAW DFT in our DFT code, at the one k-point (¼, ¼, ¼) and at the film's own fixed lattice. r²SCAN found the structures, with the middle of a smooth cutoff at 330 eV in the searches and then at 540 eV. HSE06, DD-PBE0 and HISS are single points at those structures, at 510 eV. DD-PBE0 has 1/ε∞ = 0.282 of exact exchange, by the film's calculated ε∞, and HISS is a double range-separated hybrid. An even number of electrons was relaxed without spin, and then tested for a lower magnetic state in r²SCAN, but in the hybrids only at saddles with a narrow gap. \"HSE06, relaxed\" is no single point, but has each structure converged again in HSE06. At each charge DFT relaxed starting structures about the site, and for a full shell that stayed there a learned potential proposed more. The lowest form at the site was taken, which needn't be the lowest in the cell. Where hops were searched, it then settled, step by step, into any lower minimum that it reaches with its electrons kept, either over less than 0.2 eV or, if that minimum is no hop away, by a way no higher than its lowest hop. Values are for the settled form unless they say otherwise. A vacancy lies at that O site of the perfect film which is left over when all O are matched to those by the least movement, so it can move while trapped electrons stay on some of the same metals. An ionised one often settles at another site, and its main level then includes that move. Annealing, which wasn't done, would let an ionised one find lower sites and the glass close up further about it, and so raise its levels. Where no other start held two electrons, some moved metals or an O by 1 to 3 Å to make room for them, and how fast such a form arises is unknown. A hop moves an O or H by over 1.5 Å to another site, or changes what an H is bonded to. It keeps any trapped electrons at every minimum and saddle on its way, and in r²SCAN has a barrier back of at least 0.15 eV. Its barrier is r²SCAN's highest saddle over the start, with no zero-point energy or correction for images. Where it has several, those within 0.1 eV of that one were tested too, and some lower ones, as where its prefactor is large. Its rate adds the waiting time over any of them that lengthens the wait by a quarter or more in some method. An untested one may still be the slowest. A rate is along that one way, and counts no time in any minimum but the start. A hop's end may fall further. A single hop may be undone, so these aren't the activation energies of diffusion. Climbing-image nudged elastic bands (NEBs) ran towards the likeliest neighbouring minima. A saddle was sought at each hump, and any that converged was relaxed down both sides, until saddles, or NEBs with no hump, joined the two ends, or a few rounds had run. The lowest hops found are given, with each sort of end in turn. Rates are from harmonic transition-state theory with quantum modes and no thermal expansion, times Skodje and Truhlar's tunnelling factor for a parabolic barrier. A prefactor is one saddle's rate divided by exp(−barrier/kT), so it includes the zero-point energy, which the barrier leaves out. Every method's rate has r²SCAN's prefactor, in which any other mode within 15 cm⁻¹ of zero counts as 15. The modes are the whole cell's, at the lower cutoff. Structures and charges are r²SCAN's. A metal counts as bonded to O and to H within 2.65 and 2.45 Å for In, 2.15 and 1.95 Å for Si and 2.5 and 2.25 Å for Zn. A bond to O is broken or made if it passes that by 0.15 Å on both sides. Coordinates are in Å from the O, the vacant site, the H or the middle of two H.", "film's_making": "The film is modelled by 6 cubic and periodic cells of 145 atoms, with no surface and no hydrogen of their own. They're fully oxidised (In at +3, Si at +4, Zn at +2), so no cation dopes them, and they have no carriers. A learned potential cooled each from a melt, at 30 K/ps from 1,900 to 700 K, at no pressure. Its cations began mixed at random, and cells so small can't show whether they would separate. r²SCAN relaxed the cells to zero pressure, though a cube keeps a shear stress, mostly of 1 to 2 GPa, and aged them: it put a vacancy (neutral, and +2) or a proton at each O, or a hydride beside each metal atom, relaxed, undid that and relaxed again, and kept forms that were over 0.04 eV lower with no O–O or metal–metal bond. A wider search can still find lower ones. A sputtered or ALD film isn't made so, and its structure may differ.", "known_errors": "A random sample of defects was repeated, across some tens of amorphous oxides of In or Sn with various other cations. At the same structures, 55 r²SCAN barriers differed in VASP by 0.04 eV (root mean square; 5% of their mean). Against the RPA at the same structures, 227 barriers differed by 14% of their mean in r²SCAN, 8% in HSE06, 7% in DD-PBE0 and 18% in HISS (root mean squares). On average r²SCAN's were 7% lower, and HISS's 7% higher. The following tests are of the same methods in amorphous In–Ga–Zn oxides, and not in this film. At 34 sites r²SCAN's search was repeated with twice the effort and another seed. Of their 50 lowest barriers, 37 stayed within 0.05 eV. The rest moved by a median of 24%, and three several-fold, mostly as the defect began in another form. At the full cutoff and with opposite finite differences, 12 hops' r²SCAN prefactors moved by 0.08 of a decade (root mean square; 20%), but the harmonic approximation itself wasn't tested. Converged again in cells eight times as large, in r²SCAN at the lower cutoff, 61 barriers moved by 0.10 eV (root mean square; 12% of their mean), and most where the defect rearranges the film widely. Nine more had saddles whose filled level lay over r²SCAN's conduction edge or within 0.3 eV of it, and at least four of those ionised. Even with their electrons kept at the defect, the nine fell by 25% on average (17% in HSE06 at those structures), and two by over 75%. ", "lab_check": "Nothing that this method gives for defects in this film has been checked against measurements. Against six measured amorphous oxides with Sn or Mg, HSE06's gaps were on average 31% too narrow, and HISS's and DD-PBE0's 12 and 15% off (root mean squares). What follows is of the same method in oxides of In, Ga and Zn alone. We found no measured barrier or rate that is known to be this defect's, so these values are unchecked. Models of films' anneals and transistors' drift that were built on like calculations have missed their tests against measurements.", "cell": {"atoms": "In30 Si10 Zn20 O85", "side_Å": 12.19, "film's_density_g/cm³": 5.81}, "site": "cell 4, site 118 (In2Zn2), an O that was chosen at random, apart from its cell's others", "charges": [{"charge": "+2", "start": {"vacant_O_site_in_the_perfect_film": {"its_metals_(and_how_many_O_each_has)": "Zn at 1.96 Å (4 O), Zn at 2.09 Å (4 O), In at 2.11 Å (5 O), In at 2.22 Å (6 O)", "Bader_charge_e": -1.27, "electron's_potential_energy_over_the_mean_at_O_eV": -0.04}}, "search": "11 relaxations at neighbouring places, 16 NEBs and 13 saddles", "hops": [{"hop": "the vacancy moves", "saddles_on_the_way": 2, "film's_change": {"furthest_move": "O by 2.70 Å", "move_over_0.5_Å": "8 O, 1 Zn and 2 In", "bonds_broken": "9 In–O and 2 Zn–O", "bonds_made": "3 In–O and 3 Zn–O"}, "saddle": {"its_unstable_mode_moves_most": "O", "moving_O's_metals": "Zn at 2.06 Å (4 O), In at 2.09 Å (5 O), In at 2.26 Å (6 O)", "atoms_within_3.5_Å_of_the_moving_O_xyz": "O 0.00 0.00 0.00; Zn 1.38 0.95 1.19; In -1.62 0.92 -0.93; In -0.89 -2.05 -0.33; O -2.54 -0.70 0.16; O 2.33 1.32 -0.53; O 1.12 -2.49 -0.85; In 2.28 -0.55 -1.72; O -0.99 -2.11 1.87; O 1.74 -0.62 2.43; In -1.94 -0.32 2.36; O 1.05 0.75 -2.89; O -0.82 2.71 -1.73; In 1.26 2.61 -1.73; O -2.49 2.36 0.49", "imaginary_wavenumber_cm⁻¹": 72}, "end": {"metals_about_the_emptied_site": "In4"}, "end_over_the_start_eV": {"r²SCAN": -0.55, "HSE06": -0.45, "DD-PBE0": -0.4, "HISS": -0.3, "HSE06, relaxed": -0.47}, "barrier_eV": {"r²SCAN": 0.5, "HSE06": 0.57, "DD-PBE0": 0.63, "HISS": 0.75, "HSE06, relaxed": 0.58}, "barrier's_range_across_methods": {"eV": 0.25, "percent_of_their_mean": 41}, "zero-point_change_eV": -0.07, "rates": {"100 °C": {"prefactor_THz": 220.0, "log10_of_the_rate_per_second": {"r²SCAN": 7.6, "HSE06": 6.6, "DD-PBE0": 5.9, "HISS": 4.3, "HSE06, relaxed": 6.5}, "range_in_decades": 3.3}, "250 °C": {"prefactor_THz": 170.0, "log10_of_the_rate_per_second": {"r²SCAN": 9.4, "HSE06": 8.7, "DD-PBE0": 8.2, "HISS": 7.0, "HSE06, relaxed": 8.6}, "range_in_decades": 2.4}, "400 °C": {"prefactor_THz": 150.0, "log10_of_the_rate_per_second": {"r²SCAN": 10.4, "HSE06": 9.9, "DD-PBE0": 9.5, "HISS": 8.6, "HSE06, relaxed": 9.8}, "range_in_decades": 1.8}}}, {"hop": "the vacancy moves", "saddles_on_the_way": 2, "at_the_highest": "a rearrangement on the way", "film's_change": {"furthest_move": "O by 2.41 Å", "move_over_0.5_Å": "3 O and 3 Zn", "bonds_broken": "3 In–O and 6 Zn–O", "bonds_made": "2 In–O and 3 Zn–O"}, "saddle": {"its_unstable_mode_moves_most": "O", "moving_O's_metals": "Zn at 1.85 Å (4 O), In at 2.06 Å (5 O), In at 2.19 Å (6 O)", "atoms_within_3.5_Å_of_the_moving_O_xyz": "O 0.00 0.00 0.00; Zn -0.01 -0.01 1.85; In -0.65 1.35 -1.42; In 0.21 -1.68 -1.38; O 0.17 -0.07 -2.66; Zn 2.73 0.48 -0.07; O 2.10 -0.18 1.84; O -2.01 -1.53 -1.31; O 1.91 -2.12 -0.23; O -0.20 2.96 0.00; O -0.08 -1.86 2.66; O -1.07 1.33 2.83; O 2.51 2.35 0.46", "imaginary_wavenumber_cm⁻¹": 58}, "end": {"metals_about_the_emptied_site": "In2Zn2"}, "end_over_the_start_eV": {"r²SCAN": 0.26, "HSE06": 0.29, "DD-PBE0": 0.31, "HISS": 0.29, "HSE06, relaxed": 0.28}, "barrier_eV": {"r²SCAN": 0.66, "HSE06": 0.69, "DD-PBE0": 0.69, "HISS": 0.66, "HSE06, relaxed": 0.69}, "barrier's_range_across_methods": {"eV": 0.03, "percent_of_their_mean": 5}, "zero-point_change_eV": -0.02, "other_saddles_that_slow_it": [{"over_r²SCAN's_highest_eV": {"r²SCAN": 0.0, "HSE06": -0.07, "DD-PBE0": -0.07, "HISS": -0.1}, "imaginary_wavenumber_cm⁻¹": 54, "zero-point_change_eV": 0.0, "prefactor_THz": {"100 °C": 34.0, "250 °C": 37.0, "400 °C": 39.0}}], "rates": {"100 °C": {"prefactor_THz": 60.0, "log10_of_the_rate_per_second": {"r²SCAN": 4.5, "HSE06": 4.4, "DD-PBE0": 4.4, "HISS": 4.8, "HSE06, relaxed": 4.3}, "range_in_decades": 0.5}, "250 °C": {"prefactor_THz": 62.0, "log10_of_the_rate_per_second": {"r²SCAN": 7.0, "HSE06": 7.0, "DD-PBE0": 7.0, "HISS": 7.3, "HSE06, relaxed": 7.0}, "range_in_decades": 0.4}, "400 °C": {"prefactor_THz": 63.0, "log10_of_the_rate_per_second": {"r²SCAN": 8.5, "HSE06": 8.5, "DD-PBE0": 8.4, "HISS": 8.7, "HSE06, relaxed": 8.4}, "range_in_decades": 0.3}}, "notes": ["Its rates count the other saddle given too, while the barrier and the prefactor beside them are those of r²SCAN's highest alone. A height over it is from single points at both saddles, as the search left them, with spin tested only at a narrow gap. Relaxed HSE06 takes HSE06's."]}, {"hop": "the vacancy moves", "saddles_on_the_way": 2, "at_the_highest": "a rearrangement on the way", "film's_change": {"furthest_move": "O by 2.00 Å", "move_over_0.5_Å": "4 O, 3 Zn, 1 In and 1 Si", "bonds_broken": "2 In–O and 4 Zn–O", "bonds_made": "1 In–O and 4 Zn–O"}, "saddle": {"its_unstable_mode_moves_most": "Zn", "moving_O's_metals": "In at 2.05 Å (5 O), In at 2.09 Å (6 O), In at 2.11 Å (6 O), In at 2.42 Å (7 O)", "atoms_within_3.5_Å_of_the_moving_O_xyz": "O 0.00 0.00 0.00; In -0.25 1.61 1.24; In -0.54 -0.92 -1.80; In 1.97 -0.63 0.40; In -1.51 -1.49 1.16; O 0.59 -2.27 1.00; O -2.19 0.59 1.24; O 1.64 -0.89 -1.94; O 2.10 1.38 1.24; O -1.60 1.14 -2.12; O -2.25 -1.95 -0.78; O -0.43 3.02 -0.39; Si -0.60 2.42 -1.93; O -0.66 -0.81 2.99; O 0.84 2.02 -2.55", "imaginary_wavenumber_cm⁻¹": 50}, "end": {"metals_about_the_emptied_site": "In3Zn"}, "end_over_the_start_eV": {"r²SCAN": 0.77, "HSE06": 0.81, "DD-PBE0": 0.8, "HISS": 0.75, "HSE06, relaxed": 0.82}, "barrier_eV": {"r²SCAN": 1.05, "HSE06": 1.12, "DD-PBE0": 1.13, "HISS": 1.14, "HSE06, relaxed": 1.13}, "barrier's_range_across_methods": {"eV": 0.09, "percent_of_their_mean": 8}, "zero-point_change_eV": 0.0, "rates": {"100 °C": {"prefactor_THz": 21.0, "log10_of_the_rate_per_second": {"r²SCAN": -0.8, "HSE06": -1.8, "DD-PBE0": -2.0, "HISS": -2.0, "HSE06, relaxed": -1.9}, "range_in_decades": 1.2}, "250 °C": {"prefactor_THz": 24.0, "log10_of_the_rate_per_second": {"r²SCAN": 3.3, "HSE06": 2.6, "DD-PBE0": 2.5, "HISS": 2.4, "HSE06, relaxed": 2.5}, "range_in_decades": 0.9}, "400 °C": {"prefactor_THz": 26.0, "log10_of_the_rate_per_second": {"r²SCAN": 5.6, "HSE06": 5.0, "DD-PBE0": 4.9, "HISS": 4.9, "HSE06, relaxed": 5.0}, "range_in_decades": 0.7}}}], "notes": ["The search also has a saddle that r²SCAN converged from a structure to which HSE06 had carried a higher one."]}, {"charge": "0", "start": {"vacant_O_site_in_the_perfect_film": {"its_metals_(and_how_many_O_each_has)": "Zn at 1.96 Å (4 O), Zn at 2.09 Å (4 O), In at 2.11 Å (5 O), In at 2.22 Å (6 O)", "Bader_charge_e": -1.27, "electron's_potential_energy_over_the_mean_at_O_eV": -0.04}, "trapped_electrons": {"of_the_highest_filled_level": "In with 5 O has 25% (and gains 0.74 e), Zn with 3 O has 15% (and gains 0.29 e)", "closest_of_those_metals": "In–Zn at 2.66 Å, against 3.02 in the perfect film"}}, "search": "12 relaxations at neighbouring places, 24 NEBs and 24 saddles", "ionising": "It can give electrons to the conduction band. In r²SCAN the lowest such way found has its top 0.62 eV over the start. That is only an upper bound, and has no rate, since the band lies well over its true edge at this k-point. That way is lower than any hop that was found at this charge, so in r²SCAN it would probably ionise first.", "hops": [{"hop": "the vacancy moves", "saddles_on_the_way": 2, "film's_change": {"furthest_move": "O by 3.47 Å", "move_over_0.5_Å": "5 O, 1 Zn and 1 In", "bonds_broken": "2 In–O and 3 Zn–O", "bonds_made": "2 In–O and 3 Zn–O"}, "saddle": {"its_unstable_mode_moves_most": "O", "moving_O's_metals": "Zn at 2.00 Å (4 O), In at 2.15 Å (5 O), In at 2.25 Å (5 O), In at 2.28 Å (5 O)", "atoms_within_3.5_Å_of_the_moving_O_xyz": "O 0.00 0.00 0.00; Zn -0.36 0.42 1.93; In -1.07 -1.61 -0.96; In -1.28 1.38 -1.23; In 1.73 0.12 -1.48; O -2.62 -0.27 -0.51; O 2.33 1.82 -0.19; O 1.64 0.11 2.49; O 0.56 -2.91 -1.20; Zn 2.61 -1.21 1.46; O 3.00 -1.16 -0.45; O -1.78 2.81 0.41", "imaginary_wavenumber_cm⁻¹": 74}, "end": {"trapped_electrons": {"in_a_bond_or_lone_pair_whose_level_is_mixed_with_r²SCAN's_highest_valence_state,_or_lies_under_it": "In with 4 O (and gains 0.51 e), In with 4 O (and gains 0.61 e)", "closest_of_those_metals": "In–In at 2.91 Å, against 3.82 in the perfect film"}, "metals_about_the_emptied_site": "In3Zn"}, "end_over_the_start_eV": {"r²SCAN": -0.41, "HSE06": -0.47, "DD-PBE0": -0.5, "HISS": -0.58, "HSE06, relaxed": -0.47}, "barrier_eV": {"r²SCAN": 1.18, "HSE06": 1.47, "DD-PBE0": 1.62, "HISS": 1.95}, "barrier's_range_across_methods": {"eV": 0.77, "percent_of_their_mean": 50}, "zero-point_change_eV": -0.07, "rates": {"100 °C": {"prefactor_THz": 490.0, "log10_of_the_rate_per_second": {"DD-PBE0": -7.2, "HISS": -11.7}, "range_in_decades": 4.5}, "250 °C": {"prefactor_THz": 410.0, "log10_of_the_rate_per_second": {"DD-PBE0": -1.0, "HISS": -4.2}, "range_in_decades": 3.2}, "400 °C": {"prefactor_THz": 380.0, "log10_of_the_rate_per_second": {"DD-PBE0": 2.4, "HISS": -0.1}, "range_in_decades": 2.5}}, "notes": ["At the saddle, in relaxed HSE06, the electrons lie in the conduction band, so there is no value.", "At the saddle, in r²SCAN and HSE06, the highest filled level lies over the conduction edge or within 0.3 eV of it, so in a larger cell the band may take its electrons.", "At the saddle, the program warns of gap_may_close in relaxed HSE06."]}], "notes": ["The search went on past any minimum in which its electrons stayed on the same two metals, or in the same lone pair of a Sn, Sb or Ge, and counted that as its own site."]}], "note_on_the_runs": "A run of rough relaxations has up to four, with the time of all and the steps of the longest.", "run_times": ["rough r²SCAN relaxations of a search, in our DFT code, 6 runs (144 atoms): 284 to 910 s each on 4 vCPUs (AMD EPYC, Intel Xeon).", "rough r²SCAN bands, with their saddles and descents, in our DFT code, 40 runs (144 atoms): 124 to 2,333 s each on 4 vCPUs (AMD EPYC, Intel Xeon).", "r²SCAN saddle search and single point, in our DFT code, 6 runs (144 atoms): 131 to 506 s each on 8 vCPUs (AMD EPYC, AMD EPYC 9755, Intel Xeon).", "HSE06 saddle search and single point, in our DFT code, 4 runs (144 atoms): 411 to 1,730 s each on 16 vCPUs (AMD EPYC).", "a rough r²SCAN saddle and its descents, in our DFT code (144 atoms): 330 s on 4 vCPUs (AMD EPYC).", "single points in HSE06, DD-PBE0, HISS, with the search for lower states, in our DFT code, 2 runs (144 atoms): 33 to 34 s each on one H100.", "HSE06 saddle search and single point, in our DFT code (144 atoms): 24 s on one H100.", "r²SCAN relaxation and single point, in our DFT code, 4 runs (144 atoms): 106 to 432 s each on 8 vCPUs (AMD EPYC, AMD EPYC 9755, Intel Xeon).", "HSE06 relaxation and single point, in our DFT code (144 atoms): 20 s on one H100.", "the whole cell's rough r²SCAN force constants, by finite differences, in our DFT code, 7 runs (144 atoms): 111 to 148 s each on one H100.", "single points in HSE06, DD-PBE0, HISS, with the search for lower states, in our DFT code, 5 runs (144 atoms): 515 to 1,191 s each on 16 vCPUs (AMD EPYC).", "HSE06 relaxation and single point, in our DFT code, 3 runs (144 atoms): 270 to 296 s each on 16 vCPUs (AMD EPYC).", "single points in HSE06, DD-PBE0, HISS, with the search for lower states, in our DFT code (144 atoms): 1,578 s on 32 vCPUs (AMD EPYC).", "single points in r²SCAN, HSE06, DD-PBE0, HISS, with the search for lower states, in our DFT code, 2 runs (144 atoms): 39 to 40 s each on one H100."]}